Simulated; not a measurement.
{"material": "I4/mmm WSi₂(110) on P6₃/mmc MoSe₂(0001)", "family": "metals on semiconductors and insulators", "design": {"substrate": "MoSe2", "film": "WSi2", "fit": 1}, "method": "One abrupt interface between two stoichiometric slabs in vacuum, at 0 K, with the film strained to the substrate. Indices are on the axes of each space group's standard setting. Each crystal was relaxed beforehand in r²SCAN+rVV10 in VASP. The learned potential PET-MAD ranked its faces and endings, and with D3 chose the arrangement, and but for magnetic metals and some other magnets set the film's thinning and inner displacements and each slab's far face, which DFT holds as they are. r²SCAN+rVV10 in our DFT code (PAW, 480 eV, dipole correction) relaxed up to 6 Å on each side of the interface, and the same atoms of each slab alone, for up to three pairs of endings. The values are those of the pair with the highest work of separation less the cost of its two cuts, which is the potential's less what the bare slabs gain in DFT. Band edges are those of the unstrained bulk crystals in HSE06, plus any spin–orbit shift from r²SCAN in VASP, lined up by the atoms' potentials in each slab's middle, and followed to the interface along any field there.", "check_against_measurements": {"summary": "The barriers were compared with published measurements on 249 pairs, whatever face was measured and with a pair's two barriers related by its measured gap, and were 0.45 eV off for electrons and 0.53 for holes (root mean square), with the largest misses on wide gaps. Their differences between two substrates under one metal beat predicting none, though for electrons only narrowly without the gaps of over 5 eV, but those between two metals on one substrate didn't: they were 0.44 eV off against 0.38, though 70% of those measured at 0.2 eV or more had the right sign. The works were compared with those of 62 pairs, mostly from liquid drops on ceramics or glass and then raised by 28% (the median by which the solid metals' calculated surface energies exceed their liquids' measured surface tensions), and were 0.76 J/m² too high on average, most of all on nitrides, SiC and diamond, and their differences were worse than predicting none (1.04 against 0.54 J/m²). The dipole is unchecked. Where two metals' barriers were calculated to differ by 0.65 eV or more, the measured difference was typically a third of that, so a ranking of metals is the calculation's, and may not hold in real contacts. The 25 electron barriers that were calculated at 0.6 eV or less, with 1.5 eV or more for holes, were 0.5 eV too low on average. About a fifth of the library was added after this comparison: most of its magnets, ordered alloys and semimetals, every crystal of over 24 atoms, and those with Pr, Nd or a noble gas. Eleven electron barriers with those metals, seven of them Cr's, were then 0.77 eV off, or 0.43 without Cr on BN, which was 2.2 eV too low. Three more were stopped unfinished.", "properties": {"electron barrier": {"bar": "missed, with an error in a change of substrate of 0.63 eV, against a bar of 0.40 and 1.31 for predicting no change", "least_change_taken_as_resolved": "0.65 eV"}, "hole barrier": {"bar": "missed, with an error in a change of substrate of 0.80 eV, against a bar of 0.40 and 1.71 for predicting no change", "least_change_taken_as_resolved": "0.8 eV"}}, "failed": {"a barrier's change between two metals on one substrate": "an error of 0.44 eV, against a bar of 0.40 and 0.38 for predicting no change", "work of separation": "an error in a change of 1.04 J/m², against a bar of 0.45 and 0.54 for predicting no change"}}, "known_limit": "Against measurements of liquid metals on crystals with a gap, this method's works of separation did worse than predicting no change. They are those of ideal, clean faces, and can be many times the measured ones, above all on diamond, SiC and nitrides.", "warnings": ["Nothing tests how far the two crystals would react in time, or whether this interface could be grown. Other faces, endings or oxygen contents can give very different values."], "substrate": {"formula": "MoSe2", "space_group": "P6_3/mmc", "lattice_lengths_A": [3.31, 3.31, 13.126], "face": "(0001)", "cells_in_the_ending": 1, "outer_planes_before_relaxing": "Se, Mo at 1.7 Å", "on_the_relaxed_bare_face": "each element's outermost atom lies at a depth of 0.0 Å for Se and 1.7 Å for Mo", "hse06_gap_eV": 1.4, "r2scan_rvv10_gap_without_spin_orbit_coupling_eV": 1.0, "spin_orbit_coupling_included": true, "bare_ionisation_energy_eV": 5.4, "bare_electron_affinity_eV": 4.0}, "film": {"formula": "WSi2", "space_group": "I4/mmm", "lattice_lengths_A": [3.204, 3.204, 7.795], "face": "(110)", "cells_in_the_ending": 1, "outer_planes_before_relaxing": "WSi₂, WSi₂ at 2.3 Å", "on_the_relaxed_bare_face": "each element's outermost atom lies at a depth of 0.0 Å for Si and 0.2 Å for W", "note": "The lattice lengths are the unstrained crystal's, and the bare levels the strained film's.", "bare_work_function_eV": 4.32}, "fit": "4 cells of WSi₂(110) on 7 of MoSe₂(0001), with [1-1-1] along [5-4-10], in 66.4 Å² and 156 atoms; the film is strained by −2.7% and −3.4% in the plane and +0.8% along its normal", "values": {"electron_barrier_eV": 0.43, "hole_barrier_eV": 0.97, "work_of_separation_J_per_m2": 0.71, "shortest_distance_across_A": 2.6, "interface_dipole_eV": -0.11}, "standard_errors": {}, "definitions": {"electron_barrier_eV": "The substrate's conduction edge less the Fermi level.", "hole_barrier_eV": "The Fermi level less the substrate's valence edge.", "work_of_separation_J_per_m2": "The energy to part the interface into two relaxed slabs, with the film still strained.", "shortest_distance_across_A": "The shortest distance between an atom of the substrate and one of the film.", "interface_dipole_eV": "How far joining raises the film's levels against the substrate's, from where a common vacuum level puts them."}, "search": ["the learned potential PET-MAD, with D3's dispersion, relaxed 32 placings, and has a work of separation of 1.03 J/m² for this one", "MoSe₂ ends, before relaxing and in one cell of its face, in Se, Mo at 1.7 Å", "WSi₂ ends, before relaxing and in one cell of its face, in WSi₂, WSi₂ at 2.3 Å"], "other_endings": [], "bonding": "shortest distance across 2.60 Å (Si–Se, the film's atom first); contacts within 1.17 times their covalent radii and 0.7 Å of both atoms' shortest: Si–Se 1.5 per nm² at 2.60 Å, W–Se 4.5 per nm² at 2.75–2.76 Å", "structure": {"cell_A": [[-1.655, 8.6, 0.0], [-6.62, -5.733, 0.0], [0.0, 0.0, 50.4]], "symbols": "Se Mo Se Se Mo Se Se Mo Se Se Mo Se Se Mo Se Se Mo Se Se Mo Se Se Mo Se Se Mo Se Se Mo Se Se Mo Se Se Mo Se Se Mo Se Se Mo Se Se Mo Se Se Mo Se Se Mo Se Se Mo Se Se Mo Se Se Mo Se Se Mo Se Se Mo Se Se Mo Se Se Mo Se Se Mo Se Se Mo Se Se Mo Se Se Mo Se W Si Si W Si Si W Si Si W Si Si W Si Si W Si Si W Si Si W Si Si W Si Si W Si Si W Si Si W Si Si W Si Si W Si Si W Si Si W Si Si W Si Si W Si Si W Si Si W Si Si W Si Si W Si Si W Si Si W Si Si", "substrate_atoms": 84, "positions_from_the_learned_potential_A": [[-3.31, -1.91, 6.63], [-4.96, -0.96, 8.28], [-3.31, -1.91, 9.93], [-4.96, -0.96, 13.22], [-3.31, -1.91, 14.87], [-4.96, -0.96, 16.53], [-3.31, -1.91, 19.78], [-4.96, -0.96, 21.44], [-3.31, -1.91, 23.1], [-4.96, -0.95, 26.24], [-3.3, -1.9, 27.89], [-4.96, -0.95, 29.48], [-4.96, 0.96, 6.63], [-6.62, 1.91, 8.28], [-4.96, 0.95, 9.93], [-6.62, 1.91, 13.22], [-4.96, 0.96, 14.87], [-6.62, 1.91, 16.53], [-4.96, 0.96, 19.78], [-6.62, 1.91, 21.44], [-4.96, 0.96, 23.1], [-6.66, 1.9, 26.28], [-4.98, 0.97, 27.89], [-6.61, 1.79, 29.67], [-1.65, 0.96, 6.63], [-3.31, 1.91, 8.28], [-1.65, 0.95, 9.93], [-3.31, 1.91, 13.22], [-1.66, 0.96, 14.87], [-3.31, 1.91, 16.53], [-1.66, 0.96, 19.78], [-3.31, 1.91, 21.44], [-1.66, 0.96, 23.1], [-3.28, 1.89, 26.24], [-1.61, 0.99, 27.97], [-3.33, 1.96, 29.5], [-3.31, 3.82, 6.63], [-4.96, 4.78, 8.28], [-3.31, 3.82, 9.93], [-4.96, 4.78, 13.22], [-3.31, 3.82, 14.87], [-4.96, 4.78, 16.53], [-3.31, 3.82, 19.78], [-4.96, 4.78, 21.44], [-3.31, 3.82, 23.1], [-5.0, 4.77, 26.24], [-3.31, 3.83, 27.83], [-4.91, 4.78, 29.5], [-6.62, 3.82, 6.63], [-6.62, -3.82, 8.28], [-6.62, 3.82, 9.93], [-6.62, -3.82, 13.22], [-6.62, 3.82, 14.87], [-6.62, -3.82, 16.53], [-6.62, 3.82, 19.78], [-6.62, -3.82, 21.44], [-6.62, 3.82, 23.1], [-6.58, -3.85, 26.29], [-6.61, 3.78, 27.97], [-6.5, -3.75, 29.67], [-6.62, -1.91, 6.63], [-1.65, 4.78, 8.28], [-6.62, -1.91, 9.93], [-1.66, 4.78, 13.22], [-6.62, -1.91, 14.87], [-1.66, 4.78, 16.53], [-6.62, -1.91, 19.78], [-1.66, 4.78, 21.44], [-6.62, -1.91, 23.1], [-1.64, 4.82, 26.24], [-6.62, -1.92, 27.9], [-1.69, 4.73, 29.5], [-1.65, 6.69, 6.63], [-1.65, -0.96, 8.28], [-1.65, 6.69, 9.93], [-1.66, -0.96, 13.22], [-1.66, 6.69, 14.87], [-1.66, -0.96, 16.53], [-1.66, 6.69, 19.78], [-1.66, -0.96, 21.44], [-1.66, 6.69, 23.1], [-1.64, -0.91, 26.29], [-1.7, 6.71, 27.97], [-1.77, -0.88, 29.68], [-4.92, 2.4, 43.58], [-4.94, -4.27, 43.77], [-3.25, 0.48, 43.77], [-2.44, -0.46, 41.35], [-4.09, 1.44, 41.43], [-5.76, 3.36, 41.43], [-4.93, 2.4, 39.13], [-6.59, 4.32, 39.13], [-3.27, 0.49, 39.13], [-2.45, -0.46, 36.86], [-4.1, 1.45, 36.87], [-5.76, 3.36, 36.87], [-4.93, 2.4, 34.63], [-6.58, 4.32, 34.57], [-3.28, 0.49, 34.56], [-6.58, 1.02, 32.34], [-4.1, 1.46, 32.28], [-5.71, 3.38, 32.32], [-4.1, -1.9, 43.58], [-5.77, 0.03, 43.77], [-4.08, 4.78, 43.77], [-3.27, 3.84, 41.35], [-4.92, 5.74, 41.43], [-4.93, -0.94, 41.43], [-4.1, -1.9, 39.13], [-5.76, 0.02, 39.13], [-4.1, 4.79, 39.13], [-3.27, 3.84, 36.87], [-4.93, 5.75, 36.87], [-4.93, -0.94, 36.86], [-4.1, -1.89, 34.62], [-5.75, 0.02, 34.55], [-4.1, 4.8, 34.59], [-5.8, -3.34, 32.35], [-3.31, -2.84, 32.29], [-4.91, -0.95, 32.21], [-1.61, 5.27, 43.58], [-1.63, -1.4, 43.77], [-6.56, -2.39, 43.77], [-5.75, -3.33, 41.35], [-7.4, -1.42, 41.43], [-2.45, 6.23, 41.43], [-1.62, 5.27, 39.13], [-3.28, 7.18, 39.13], [-6.58, -2.38, 39.13], [-5.76, -3.33, 36.86], [-7.41, -1.42, 36.87], [-2.45, 6.23, 36.87], [-1.61, 5.28, 34.64], [-3.27, 7.18, 34.57], [-6.58, -2.37, 34.56], [-3.26, 3.84, 32.46], [-7.4, -1.38, 32.31], [-2.42, 6.19, 32.32], [-0.79, 0.97, 43.58], [-2.46, 2.9, 43.77], [-7.39, 1.91, 43.77], [-6.58, 0.97, 41.35], [-8.23, 2.88, 41.43], [-1.62, 1.93, 41.43], [-0.79, 0.97, 39.13], [-2.45, 2.88, 39.13], [-7.41, 1.92, 39.13], [-6.58, 0.97, 36.87], [-8.24, 2.88, 36.87], [-1.62, 1.93, 36.87], [-0.79, 0.97, 34.64], [-2.44, 2.88, 34.59], [-7.41, 1.93, 34.57], [-2.41, -0.49, 32.35], [-6.59, -5.7, 32.34], [-1.65, 1.91, 32.33]], "relaxed_positions_A": [[-3.31, -1.91, 6.63], [-4.96, -0.96, 8.28], [-3.31, -1.91, 9.93], [-4.96, -0.96, 13.22], [-3.31, -1.91, 14.87], [-4.96, -0.96, 16.53], [-3.31, -1.91, 19.78], [-4.96, -0.96, 21.44], [-3.31, -1.91, 23.1], [-4.93, -0.96, 26.23], [-3.28, -1.9, 27.91], [-4.95, -0.95, 29.49], [-4.96, 0.96, 6.63], [-6.62, 1.91, 8.28], [-4.96, 0.95, 9.93], [-6.62, 1.91, 13.22], [-4.96, 0.96, 14.87], [-6.62, 1.91, 16.53], [-4.96, 0.96, 19.78], [-6.62, 1.91, 21.44], [-4.96, 0.96, 23.1], [-6.63, 1.9, 26.3], [-4.95, 0.95, 27.9], [-6.61, 1.76, 29.69], [-1.65, 0.96, 6.63], [-3.31, 1.91, 8.28], [-1.65, 0.95, 9.93], [-3.31, 1.91, 13.22], [-1.66, 0.96, 14.87], [-3.31, 1.91, 16.53], [-1.66, 0.96, 19.78], [-3.31, 1.91, 21.44], [-1.66, 0.96, 23.1], [-3.25, 1.87, 26.25], [-1.59, 0.96, 27.97], [-3.3, 1.93, 29.52], [-3.31, 3.82, 6.63], [-4.96, 4.78, 8.28], [-3.31, 3.82, 9.93], [-4.96, 4.78, 13.22], [-3.31, 3.82, 14.87], [-4.96, 4.78, 16.53], [-3.31, 3.82, 19.78], [-4.96, 4.78, 21.44], [-3.31, 3.82, 23.1], [-4.98, 4.76, 26.26], [-3.28, 3.8, 27.85], [-4.89, 4.77, 29.54], [-6.62, 3.82, 6.63], [-6.62, -3.82, 8.28], [-6.62, 3.82, 9.93], [-6.62, -3.82, 13.22], [-6.62, 3.82, 14.87], [-6.62, -3.82, 16.53], [-6.62, 3.82, 19.78], [-6.62, -3.82, 21.44], [-6.62, 3.82, 23.1], [-6.56, -3.86, 26.3], [-6.59, 3.78, 27.98], [-6.47, -3.76, 29.7], [-6.62, -1.91, 6.63], [-1.65, 4.78, 8.28], [-6.62, -1.91, 9.93], [-1.66, 4.78, 13.22], [-6.62, -1.91, 14.87], [-1.66, 4.78, 16.53], [-6.62, -1.91, 19.78], [-1.66, 4.78, 21.44], [-6.62, -1.91, 23.1], [-1.62, 4.81, 26.24], [-6.58, -1.93, 27.88], [-1.65, 4.72, 29.5], [-1.65, 6.69, 6.63], [-1.65, -0.96, 8.28], [-1.65, 6.69, 9.93], [-1.66, -0.96, 13.22], [-1.66, 6.69, 14.87], [-1.66, -0.96, 16.53], [-1.66, 6.69, 19.78], [-1.66, -0.96, 21.44], [-1.66, 6.69, 23.1], [-1.62, -0.93, 26.3], [-1.67, 6.69, 27.97], [-1.75, -0.89, 29.7], [-4.94, 2.42, 43.65], [-4.96, -4.25, 43.85], [-3.27, 0.49, 43.85], [-2.46, -0.45, 41.42], [-4.11, 1.45, 41.5], [-5.77, 3.38, 41.51], [-4.95, 2.41, 39.2], [-6.6, 4.33, 39.2], [-3.29, 0.5, 39.2], [-2.47, -0.45, 36.92], [-4.12, 1.45, 36.92], [-5.78, 3.37, 36.92], [-4.95, 2.41, 34.66], [-6.61, 4.33, 34.6], [-3.3, 0.5, 34.59], [-6.6, 1.03, 32.35], [-4.12, 1.47, 32.3], [-5.74, 3.39, 32.37], [-4.11, -1.88, 43.65], [-5.79, 0.05, 43.85], [-4.1, 4.79, 43.85], [-3.29, 3.85, 41.42], [-4.94, 5.75, 41.5], [-4.95, -0.92, 41.51], [-4.12, -1.88, 39.2], [-5.77, 0.03, 39.2], [-4.12, 4.8, 39.2], [-3.29, 3.85, 36.92], [-4.95, 5.76, 36.9], [-4.95, -0.93, 36.9], [-4.12, -1.89, 34.62], [-5.77, 0.02, 34.57], [-4.12, 4.81, 34.63], [-5.82, -3.34, 32.34], [-3.34, -2.84, 32.27], [-4.93, -0.95, 32.1], [-1.63, 5.28, 43.65], [-1.65, -1.39, 43.85], [-6.58, -2.38, 43.85], [-5.77, -3.32, 41.42], [-7.42, -1.41, 41.5], [-2.46, 6.24, 41.51], [-1.64, 5.28, 39.2], [-3.29, 7.19, 39.2], [-6.6, -2.36, 39.2], [-5.77, -3.32, 36.92], [-7.42, -1.41, 36.92], [-2.46, 6.24, 36.91], [-1.62, 5.29, 34.66], [-3.3, 7.19, 34.59], [-6.6, -2.36, 34.58], [-3.3, 3.85, 32.5], [-7.44, -1.36, 32.3], [-2.45, 6.18, 32.36], [-0.8, 0.98, 43.65], [-2.48, 2.91, 43.85], [-7.41, 1.92, 43.85], [-6.6, 0.98, 41.42], [-8.25, 2.89, 41.5], [-1.64, 1.94, 41.51], [-0.81, 0.98, 39.2], [-2.46, 2.89, 39.2], [-7.43, 1.94, 39.2], [-6.6, 0.98, 36.92], [-8.25, 2.89, 36.91], [-1.64, 1.94, 36.92], [-0.81, 0.98, 34.66], [-2.46, 2.89, 34.64], [-7.42, 1.93, 34.62], [-2.43, -0.47, 32.35], [-6.61, -5.7, 32.42], [-1.68, 1.93, 32.38]], "largest_force_eV_per_A": 0.035}, "run_times": ["structure search with the learned potential PET-MAD and D3 (156 atoms): 221 s on 16 vCPUs (AMD EPYC).", "r²SCAN+rVV10 potentials and edges of a bulk crystal in our DFT code (6 atoms): 5 s on 16 vCPUs (AMD EPYC).", "HSE06 band edges of a bulk crystal in our DFT code (6 atoms): 9 s on 16 vCPUs (AMD EPYC).", "r²SCAN+rVV10 relaxation of a slab in our DFT code, 3 runs (72 to 156 atoms): 84 to 391 s each on 16 vCPUs (AMD EPYC, Intel Xeon).", "r²SCAN+rVV10 single point of a slab in our DFT code, 3 runs (72 to 156 atoms): 43 to 613 s each on 16 vCPUs (AMD EPYC, Intel Xeon)."]}